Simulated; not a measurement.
{"series": "Paramagnetic pairs with Si on a site of B in cubic BN, at the charge 0", "what_changes": "its partner (a small v is a vacancy)", "about": "These values are gathered from the members' own records, and the series may have further members that aren't given here. A pair of members is compared in the methods that have both. The methods disagree on it if two put it in opposite orders, each by more than any stated margin, and it's otherwise too close to tell if one is within that margin. Signs are counted likewise. A percentage is null where the mean size is within the margin. Agreement between methods doesn't show that they're right.", "quantities": [{"quantity": "the principal hyperfine coupling of ¹¹B, for the shell and along the axis where it's largest in HSE06, in MHz", "methods_and_checks": ["These are calculated by DFT in VASP, in HSE06, a dielectric-dependent PBE0, r²SCAN and PBEsol, all at HSE06's static structure, with no spin–orbit coupling. Even in the hybrids, a small isotropic part can be off by tens of per cent or more for that reason, as each record's tests on radicals show. Each cell has one k-point. For the same spin density a coupling goes as 1/S. Against measured couplings, HSE06's median error in size was 7% for nuclei other than transition-metal guests' own, which passed our check, and 39% for those, which missed it: d³ and d⁵ ions were too small, and the d⁷ and d⁸ ions of Co, Ni and Cu too large."], "members": [{"member": "v_B, S = 1", "HSE06": -11.9, "DD-PBE0": -11.6, "r²SCAN": -13.3, "PBEsol": -8.83}, {"member": "v_N, S = 1", "HSE06": 108.0, "DD-PBE0": 108.0, "r²SCAN": 122.0, "PBEsol": 96.5}], "agreement": {"margin": 1.0, "all methods": {"on_each_member's_sign": {"agree": 2, "disagree": 0}, "on_each_pair's_order": {"agree": 1, "disagree": 0}}, "DD-PBE0 against HSE06": {"on_each_member's_sign": {"agree": 2, "disagree": 0}, "on_each_pair's_order": {"agree": 1, "disagree": 0}, "mean_difference": 0.15, "mean_absolute_difference_as_percent_of_the_mean_size": 0.3, "mean_absolute_difference_in_changes_between_members_as_percent_of_their_mean_size": 0.3}, "r²SCAN against HSE06": {"on_each_member's_sign": {"agree": 2, "disagree": 0}, "on_each_pair's_order": {"agree": 1, "disagree": 0}, "mean_difference": 6.3, "mean_absolute_difference_as_percent_of_the_mean_size": 12.8, "mean_absolute_difference_in_changes_between_members_as_percent_of_their_mean_size": 12.8}, "PBEsol against HSE06": {"on_each_member's_sign": {"agree": 2, "disagree": 0}, "on_each_pair's_order": {"agree": 1, "disagree": 0}, "mean_difference": -4.21, "mean_absolute_difference_as_percent_of_the_mean_size": 12.2, "mean_absolute_difference_in_changes_between_members_as_percent_of_their_mean_size": 12.2}}}, {"quantity": "the principal hyperfine coupling of ¹⁴N, for the shell and along the axis where it's largest in HSE06, in MHz", "methods_and_checks": ["These are calculated by DFT in VASP, in HSE06, a dielectric-dependent PBE0, r²SCAN and PBEsol, all at HSE06's static structure, with no spin–orbit coupling. Even in the hybrids, a small isotropic part can be off by tens of per cent or more for that reason, as each record's tests on radicals show. Each cell has one k-point. For the same spin density a coupling goes as 1/S. Against measured couplings, HSE06's median error in size was 7% for nuclei other than transition-metal guests' own, which passed our check, and 39% for those, which missed it: d³ and d⁵ ions were too small, and the d⁷ and d⁸ ions of Co, Ni and Cu too large."], "members": [{"member": "v_B, S = 1", "HSE06": 62.5, "DD-PBE0": 61.4, "r²SCAN": 70.0, "PBEsol": 49.0}, {"member": "v_N, S = 1", "HSE06": 8.49, "DD-PBE0": 8.49, "r²SCAN": 9.08, "PBEsol": 8.6}], "agreement": {"margin": 1.0, "all methods": {"on_each_member's_sign": {"agree": 2, "disagree": 0}, "on_each_pair's_order": {"agree": 1, "disagree": 0}}, "DD-PBE0 against HSE06": {"on_each_member's_sign": {"agree": 2, "disagree": 0}, "on_each_pair's_order": {"agree": 1, "disagree": 0}, "mean_difference": -0.55, "mean_absolute_difference_as_percent_of_the_mean_size": 1.5, "mean_absolute_difference_in_changes_between_members_as_percent_of_their_mean_size": 2.0}, "r²SCAN against HSE06": {"on_each_member's_sign": {"agree": 2, "disagree": 0}, "on_each_pair's_order": {"agree": 1, "disagree": 0}, "mean_difference": 4.04, "mean_absolute_difference_as_percent_of_the_mean_size": 11.4, "mean_absolute_difference_in_changes_between_members_as_percent_of_their_mean_size": 12.8}, "PBEsol against HSE06": {"on_each_member's_sign": {"agree": 2, "disagree": 0}, "on_each_pair's_order": {"agree": 1, "disagree": 0}, "mean_difference": -6.7, "mean_absolute_difference_as_percent_of_the_mean_size": 19.2, "mean_absolute_difference_in_changes_between_members_as_percent_of_their_mean_size": 25.2}}}]}